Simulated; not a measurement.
{"material": "LiIrAl2", "structure_type": "space group Fm-3m", "space_group": "Fm-3m (225)", "method": "Plane-wave PAW DFT, on a perfect, fully ordered crystal. r²SCAN, PBEsol and RPBE each relaxed it at 0 K within its space group, and searched its primitive cell for a lower electronic or magnetic state. Each keeps its own lattice. The main method is r²SCAN, whose lattice and moments any further method takes, with no such search. Spin–orbit coupling is left out unless it's named. The values are thermal means at 295 K over the interpolated bands' Fermi surface, of both spins. ρλ is the resistivity times the mean free path if every state has the same path, and at equal specularity and reflection a lower one usually means that walls and grain boundaries cost less. Its mean is that of the mean conductivity. The ballistic conductance is per area of the named plane. Sheets are counted in the double-zone scheme where the space group sticks bands together. A separate HSE06 run did search for a lower state, and the doubts give its result. These values have no lab check of their own.", "conventional_cell_by_method": {"r²SCAN": {"a_A": 6.0033}, "PBEsol": {"a_A": 5.993}, "RPBE": {"a_A": 6.0797}}, "primitive_cell_in_r²SCAN": {"vectors_A": [[0.0, 3.0016, 3.0016], [3.0016, 0.0, 3.0016], [3.0016, 3.0016, 0.0]], "fractional_sites": [["Li", 0.0, 0.0, 0.0], ["Ir", 0.5, 0.5, 0.5], ["Al", 0.25, 0.25, 0.25], ["Al", 0.75, 0.75, 0.75]]}, "by_method": {"r²SCAN": {"rho_lambda_1e-16_ohm_m2": 8.45, "ballistic_conductance_1e15_S_m2": {"(001)": 0.892, "(110)": 0.883, "(111)": 0.872, "mean over all planes": 0.887}, "area_of_both_spins_per_A2": 36.2, "mean_speed_1e5_m_s": 9.07, "states_per_eV_and_atom": 0.37}, "PBEsol": {"rho_lambda_1e-16_ohm_m2": 8.42, "ballistic_conductance_1e15_S_m2": {"(001)": 0.899, "(110)": 0.887, "(111)": 0.873, "mean over all planes": 0.891}, "area_of_both_spins_per_A2": 36.3, "mean_speed_1e5_m_s": 8.67, "states_per_eV_and_atom": 0.387}, "RPBE": {"rho_lambda_1e-16_ohm_m2": 8.68, "ballistic_conductance_1e15_S_m2": {"(001)": 0.872, "(110)": 0.86, "(111)": 0.849, "mean over all planes": 0.864}, "area_of_both_spins_per_A2": 35.2, "mean_speed_1e5_m_s": 8.53, "states_per_eV_and_atom": 0.397}, "r²SCAN with spin–orbit coupling": {"rho_lambda_1e-16_ohm_m2": 8.9, "ballistic_conductance_1e15_S_m2": {"(001)": 0.841, "(110)": 0.842, "(111)": 0.835, "mean over all planes": 0.842}, "area_of_both_spins_per_A2": 34.3, "mean_speed_1e5_m_s": 8.48, "states_per_eV_and_atom": 0.376}, "LAK": {"rho_lambda_1e-16_ohm_m2": 8.46, "ballistic_conductance_1e15_S_m2": {"(001)": 0.891, "(110)": 0.883, "(111)": 0.871, "mean over all planes": 0.887}, "area_of_both_spins_per_A2": 36.1, "mean_speed_1e5_m_s": 9.12, "states_per_eV_and_atom": 0.369}, "TASK": {"rho_lambda_1e-16_ohm_m2": 8.48, "ballistic_conductance_1e15_S_m2": {"(001)": 0.885, "(110)": 0.882, "(111)": 0.874, "mean over all planes": 0.885}, "area_of_both_spins_per_A2": 36.1, "mean_speed_1e5_m_s": 9.63, "states_per_eV_and_atom": 0.348}, "HSE06": {"rho_lambda_1e-16_ohm_m2": 8.45, "ballistic_conductance_1e15_S_m2": {"(001)": 0.893, "(110)": 0.883, "(111)": 0.876, "mean over all planes": 0.887}, "area_of_both_spins_per_A2": 36.2, "mean_speed_1e5_m_s": 10.3, "states_per_eV_and_atom": 0.32}}, "mean_rho_lambda": {"range_across_methods_as_percent_of_their_mean": 5.7, "over_copper's_in_the_same_functional": {"r²SCAN": 1.29, "PBEsol": 1.29, "RPBE": 1.25, "r²SCAN with spin–orbit coupling": 1.35, "LAK": 1.28, "TASK": 1.29, "HSE06": 1.28}}, "sheets_in_r²SCAN_at_0_K_with_at_least_1_percent_of_the_area": [{"copies": 1, "form": "open", "percent_of_the_area": 47.0, "mean_speed_1e5_m_s": 7.87}, {"copies": 1, "form": "open", "percent_of_the_area": 40.0, "mean_speed_1e5_m_s": 8.89}, {"copies": 1, "form": "closed, around holes", "percent_of_the_area": 13.0, "mean_speed_1e5_m_s": 14.0}], "percent_of_the_projected_states_within_0.1_eV_of_the_Fermi_level_in_r²SCAN": {"Li s": 1, "Li p": 2, "Ir s": 2, "Ir p": 4, "Ir d": 32, "Al s": 3, "Al p": 55, "Al d": 1}, "notes_on_the_results": {"doubts": ["In HSE06 the program warned of a possible lower state, with a gap or unpaired spins, though true metals can get that warning too. A search of the primitive cell found none."]}, "run_times": ["r²SCAN relaxation of the crystal, with a search for lower electronic states, in the DFT code (4 atoms): 36 s on 32 vCPUs (AMD EPYC 9755).", "PBEsol relaxation of the crystal, with a search for lower electronic states, in the DFT code (4 atoms): 29 s on 32 vCPUs (AMD EPYC).", "RPBE relaxation of the crystal, with a search for lower electronic states, in the DFT code (4 atoms): 17 s on 32 vCPUs (AMD EPYC).", "r²SCAN Fermi surface, in the DFT code (4 atoms): 5 s on 16 vCPUs (AMD EPYC 9R45).", "PBEsol Fermi surface, in the DFT code (4 atoms): 6 s on 16 vCPUs (Intel Xeon 6975P-C).", "RPBE Fermi surface, in the DFT code (4 atoms): 5 s on 16 vCPUs (Intel Xeon 6975P-C).", "r²SCAN with spin–orbit coupling Fermi surface, in the DFT code (4 atoms): 8 s on 16 vCPUs (AMD EPYC 9R45).", "LAK Fermi surface, in the DFT code (4 atoms): 7 s on 16 vCPUs (AMD EPYC 9R45).", "TASK Fermi surface, in the DFT code (4 atoms): 6 s on 16 vCPUs (AMD EPYC 9R45).", "HSE06 Fermi surface, in the DFT code (4 atoms): 13 s on 16 vCPUs (Intel Xeon 6975P-C).", "HSE06 Fermi surface after a search for lower electronic states, in the DFT code (4 atoms): 43 s on 16 vCPUs (AMD EPYC 9R45)."]}